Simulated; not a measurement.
{"series": "Adsorption of compounds of Ta on fluorinated rutile TiO₂(110), with 5.2 terminal F and 5.2 bridging F per nm²", "what_changes": "the ligands", "about": "These values are gathered from the members' own records, and the series may have further members that aren't given here. A pair of members is compared in the methods that have both. The methods disagree on it if two put it in opposite orders, each by more than any stated margin, and it's otherwise too close to tell if one is within that margin. Signs are counted likewise. A percentage is null where the mean size is within the margin. Agreement between methods doesn't show that they're right.", "quantities": [{"quantity": "adsorption energy, in eV", "methods_and_checks": ["Plane-wave PAW DFT, with one adsorbate in a periodic slab's cell. A learned potential proposed the poses, r²SCAN+rVV10 relaxed the best, and the other functionals took its lowest structure, which they relaxed again on metals and left as it was elsewhere, so another form may be lower in them. Each value is for the lowest structure found in which the adsorbate stays whole, counted from the clean slab and the free adsorbate, and is negative for binding. A member that reacted in every start, or in effect in its lowest structure, is missing. Reactions weren't searched for and no barrier was calculated, so a member with no remark on a lower product may be only metastable too. Members can also differ in their cell, as each one's coverage shows, and unlike surfaces in their slab's thickness and in how fully they're ended."], "members": [{"member": "TaCl5", "note": "0.9 per nm²; Ta bonded to the surface's F at 2.27 Å; counted from a metastable form of the clean slab; its class is unchecked against measurements", "r²SCAN+rVV10": -0.74, "rev-vdW-DF2": -0.48, "RPBE-D3": -0.48, "HSE06-D3": -0.92, "ωB97M-V": -0.77}, {"member": "Ta(NMe2)5", "note": "0.9 per nm²; no bond to the surface; counted from a metastable form of the clean slab; the search also met a lower product of a reaction, at -1.92 eV in r²SCAN+rVV10; that product may have a partly filled band, so its energy may depend more than usual on the coverage; its class is unchecked against measurements; its own record has a doubt", "r²SCAN+rVV10": -1.68, "rev-vdW-DF2": -1.48, "RPBE-D3": -1.62, "HSE06-D3": -1.41}, {"member": "Ta(NtBu)(NEt2)3", "note": "0.7 per nm²; Ta partly bonded to the surface's F at 2.70 Å; counted from a metastable form of the clean slab; its class is unchecked against measurements; its own record has a doubt", "r²SCAN+rVV10": -2.05, "rev-vdW-DF2": -1.71, "RPBE-D3": -1.91, "HSE06-D3": -1.83}], "agreement": {"margin": 0.05, "all methods": {"on_each_member's_sign": {"agree": 3, "disagree": 0}, "on_each_pair's_order": {"agree": 3, "disagree": 0}}, "rev-vdW-DF2 against r²SCAN+rVV10": {"on_each_member's_sign": {"agree": 3, "disagree": 0}, "on_each_pair's_order": {"agree": 3, "disagree": 0}, "mean_difference": 0.267, "mean_absolute_difference_as_percent_of_the_mean_size": 17.9, "mean_absolute_difference_in_changes_between_members_as_percent_of_their_mean_size": 10.7}, "RPBE-D3 against r²SCAN+rVV10": {"on_each_member's_sign": {"agree": 3, "disagree": 0}, "on_each_pair's_order": {"agree": 3, "disagree": 0}, "mean_difference": 0.153, "mean_absolute_difference_as_percent_of_the_mean_size": 10.3, "mean_absolute_difference_in_changes_between_members_as_percent_of_their_mean_size": 15.3}, "HSE06-D3 against r²SCAN+rVV10": {"on_each_member's_sign": {"agree": 3, "disagree": 0}, "on_each_pair's_order": {"agree": 3, "disagree": 0}, "mean_difference": 0.103, "mean_absolute_difference_as_percent_of_the_mean_size": 15.0, "mean_absolute_difference_in_changes_between_members_as_percent_of_their_mean_size": 34.4}}}]}